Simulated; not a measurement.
{"formula": "Sc4GeBr6", "space_group": "Pbam", "property": "Bader charges", "method": {"name": "r²SCAN+rVV10, with Bader's analysis of the density", "program": "our DFT code", "known_error": "In our tests on over 100 crystals, our DFT code's and VASP's mean charges of an element differed by 0.01 e in the median, and by about 0.3 e at most, in perchlorates, where our DFT code's match a calculation with all the electrons."}, "notes": ["A Bader charge is not an oxidation state: in a salt it's usually smaller, and in an alloy it also counts how the atoms share the space.", "Our own script averages the atoms' charges, and gives any maximum of the density on a bond between two like atoms of a non-metal or metalloid to those atoms.", "Electrons between the atoms, as in an electride, count as an atom's unless the density has a maximum there."], "structure": {"cell": {"a": 12.507, "b": 13.184, "c": 3.82}, "sites": [["Sc", "4g", 0.1239, 0.1558, 0], ["Sc", "4h", 0.1151, 0.9174, 0.5], ["Ge", "2a", 0, 0, 0], ["Br", "4g", 0.2465, 0.8292, 0], ["Br", "4h", 0.0093, 0.2575, 0.5], ["Br", "4h", 0.2416, 0.5798, 0.5]], "relaxed_in": "r²SCAN+rVV10", "starting_structure": "a guess, made by putting other elements into another crystal's structure, and relaxing or resizing it with learned potentials"}, "values": {"mean_charges_e": {"Sc": 1.65, "Ge": -2.13, "Br": -0.75}, "mean_basin_volumes_Å3": {"Sc": 11.5, "Ge": 30.3, "Br": 35.1}}, "ground_state": {"method": "r²SCAN+rVV10", "program": "our DFT code", "energy_above_hull_meV_per_atom": 0, "magnetic_order": "none"}, "notes_on_the_results": {"notes": ["The basins leave out 9% of the cell, where the density is under 0.001 electrons per bohr³."]}, "run_times": {"this_property": ["Our DFT code, r²SCAN+rVV10 single point with Bader charges (22 atoms, 144 k-points): 14 s on 16 vCPUs (AMD EPYC)."]}}